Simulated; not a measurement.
{"formula": "Ca5Ag", "space_group": "Pnma", "property": "Bader charges", "method": {"name": "r²SCAN, with Bader's analysis of the density", "program": "our DFT code", "known_error": "In our tests on over 100 crystals, our DFT code's and VASP's mean charges of an element differed by 0.01 e in the median, and by about 0.3 e at most, in perchlorates, where our DFT code's match a calculation with all the electrons."}, "notes": ["Sites are numbered by element in the order of the structure's list, and are given only where an element's atoms differ by 0.05 e or more.", "A Bader charge is not an oxidation state: in a salt it's usually smaller, and in an alloy it also counts how the atoms share the space.", "Our own script averages the atoms' charges, and gives any maximum of the density on a bond between two like atoms of a non-metal or metalloid to those atoms.", "Electrons between the atoms, as in an electride, count as an atom's unless the density has a maximum there."], "caution": "The crystal's structure or ground state is in some doubt; see the notes after the results.", "values": {"mean_charges_e": {"Ca": 0.67, "Ag": -3.36}, "charges_of_unlike_sites_e": {"Ca1": 1.11, "Ca2": 0.63, "Ca3": 0.49}, "mean_basin_volumes_Å3": {"Ca": 30.8, "Ag": 71.6}}, "structure": {"cell": {"a": 7.859, "b": 16.605, "c": 6.917}, "sites": [["Ca", "4c", 0.1041, 0.25, 0.1443], ["Ca", "8d", 0.041, 0.6379, 0.3358], ["Ca", "8d", 0.182, 0.5588, 0.8455], ["Ag", "4c", 0.2581, 0.25, 0.5505]], "relaxed_in": "r²SCAN", "starting_structure": "a guess, made by putting other elements into another crystal's structure, and relaxing or resizing it with learned potentials"}, "ground_state": {"method": "r²SCAN", "program": "our DFT code", "energy_above_hull_meV_per_atom": 5, "magnetic_order": "none"}, "notes_on_the_results": {"notes": ["The remaining notes are on the crystal's structure and ground state.", "Learned potentials relaxed some other structures of this formula and put them higher, and DFT didn't calculate them, so one may still be lower."]}, "run_times": {"this_property": ["Our DFT code, r²SCAN single point with Bader charges (24 atoms, 120 k-points): 45 s on 16 vCPUs (AMD EPYC)."]}}